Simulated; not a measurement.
{"formula": "ScHf2Ru3", "space_group": "P-3m1", "property": "plasma frequency and Fermi velocity", "method": {"name": "r²SCAN", "program": "The DFT code and BoltzTraP2 26.3.1", "known_error": "In our tests on 28 metals, its plasma frequencies missed the measured ones by 13% in the median and were mostly too high, most of all in the magnets Fe and FeSn, at 1.7 and 2.6 times the measured."}, "notes": ["BoltzTraP2 interpolated the bands from 6341 irreducible k-points. The sums over the Fermi surface are at 300 K, without spin–orbit coupling. The plasma frequency is Drude's, unscreened. All electrons are taken to have one mean free path λ, which isn't calculated. Correlations that make electrons heavier are left out."], "values": {"plasma_frequency_eV": 5.29, "rms_fermi_velocity_1e5_m_per_s": 8.05, "resistivity_times_mean_free_path_1e-16_ohm_m2": 14.5, "lowest_plasma_frequency_eV": 5.16, "highest_plasma_frequency_eV": 5.34, "resistivity_times_mean_free_path_along_best_axis_1e-16_ohm_m2": 14.2, "resistivity_times_mean_free_path_along_worst_axis_1e-16_ohm_m2": 15.3}, "structure": {"cell": {"a": 4.549, "c": 11.14}, "sites": [["Sc", "2d", "1/3", "2/3", 0.1653], ["Hf", "1a", 0, 0, 0], ["Hf", "1b", 0, 0, 0.5], ["Hf", "2d", "1/3", "2/3", 0.6699], ["Ru", "2c", 0, 0, 0.2523], ["Ru", "2d", "1/3", "2/3", 0.4187], ["Ru", "2d", "1/3", "2/3", 0.9165]], "relaxed_in": "r²SCAN", "starting_structure": "a guess, made by putting other elements into another crystal's structure, and relaxing or resizing it with learned potentials"}, "ground_state": {"method": "r²SCAN", "program": "dft", "energy_above_hull_meV_per_atom": 0, "magnetic_order": "none"}, "notes_on_the_results": {"notes": ["The plasma frequency is 5.34 eV in the ab plane and 5.16 along c, with a root mean square of 5.29. On their own k-mesh, these sums have 0.27 states per eV and atom at the Fermi level.", "The resistivity times λ is 14.2 × 10⁻¹⁶ Ω m² in the ab plane and 15.3 along c, with a harmonic mean of 14.5."]}, "run_times": {"this_property": ["r²SCAN single point with band energies (12 atoms, 243 k-points, bands at 54 k-points): 32 s on 4 vCPUs (Intel Xeon).", "r²SCAN single point with band energies, 16 runs (12 atoms, 243 k-points): from 14 s (bands at 119 k-points) to 55 s (bands at 846 k-points) on 16 vCPUs (Intel Xeon), summing to 9.1 min.", "BoltzTraP2, band interpolation and Boltzmann transport, 5 runs (12 atoms, 4 bands): from 6 s (54 irreducible k-points) to 47 s (2,234 irreducible k-points) on 4 vCPUs (Intel Xeon), summing to 77 s.", "BoltzTraP2, band interpolation and Boltzmann transport (12 atoms, 4 bands, 6,341 irreducible k-points): 2.4 min on 32 vCPUs (Intel Xeon).", "Together these used 3.8 vCPU-hours."]}}